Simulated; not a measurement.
{"series": "The 180° wall on (11-20), the armchair inversion boundary, in bulk AlN that is strained across its polar axis", "what_changes": "the biaxial strain", "about": "These values are gathered from the members' own records, and the series may have further members that aren't given here. A pair of members is compared in the methods that have both. The methods disagree on it if two put it in opposite orders, each by more than any stated margin, and it's otherwise too close to tell if one is within that margin. Signs are counted likewise. A percentage is null where the mean size is within the margin. Agreement between methods doesn't show that they're right.", "quantities": [{"quantity": "the wall's energy, in mJ/m²", "methods_and_checks": ["Plane-wave PAW DFT at 0 K in the DFT code. r²SCAN+rVV10, r²SCAN and PBEsol each have their own structures, and the LDA and HSE06 are single points on the first's, scaled to their own lattices. No directly measured wall energy was found to check these against."], "members": [{"member": "−4%", "r²SCAN+rVV10": 360.1, "r²SCAN": 340.9, "PBEsol": 357.9, "LDA": 376.4, "HSE06": 347.8}, {"member": "−3%", "r²SCAN+rVV10": 345.4, "r²SCAN": 327.5, "PBEsol": 342.7, "LDA": 360.5, "HSE06": 333.6}, {"member": "−2%", "r²SCAN+rVV10": 330.1, "r²SCAN": 313.4, "PBEsol": 326.8, "LDA": 343.9, "HSE06": 319.3}, {"member": "−1%", "r²SCAN+rVV10": 314.5, "r²SCAN": 299.0, "PBEsol": 310.6, "LDA": 327.0, "HSE06": 304.5}, {"member": "0%", "r²SCAN+rVV10": 299.0, "r²SCAN": 284.7, "PBEsol": 294.1, "LDA": 309.7, "HSE06": 289.5}, {"member": "+1%", "r²SCAN+rVV10": 283.7, "r²SCAN": 270.6, "PBEsol": 278.3, "LDA": 293.1, "HSE06": 275.0}, {"member": "+2%", "r²SCAN+rVV10": 268.8, "r²SCAN": 256.8, "PBEsol": 262.7, "LDA": 276.7, "HSE06": 260.8}, {"member": "+3%", "r²SCAN+rVV10": 254.3, "r²SCAN": 243.5, "PBEsol": 247.4, "LDA": 260.5, "HSE06": 246.9}, {"member": "+4%", "r²SCAN+rVV10": 240.0, "r²SCAN": 230.6, "PBEsol": 232.1, "LDA": 244.3, "HSE06": 233.4}, {"member": "+5%", "r²SCAN+rVV10": 225.8, "r²SCAN": 217.7, "PBEsol": 216.5, "LDA": 227.7, "HSE06": 219.8}], "agreement": {"margin": 2.0, "all methods": {"on_each_member's_sign": {"agree": 10, "disagree": 0}, "on_each_pair's_order": {"agree": 45, "disagree": 0}}, "r²SCAN against r²SCAN+rVV10": {"on_each_member's_sign": {"agree": 10, "disagree": 0}, "on_each_pair's_order": {"agree": 45, "disagree": 0}, "mean_difference": -13.7, "mean_absolute_difference_as_percent_of_the_mean_size": 4.7, "mean_absolute_difference_in_changes_between_members_as_percent_of_their_mean_size": 8.1}, "PBEsol against r²SCAN+rVV10": {"on_each_member's_sign": {"agree": 10, "disagree": 0}, "on_each_pair's_order": {"agree": 45, "disagree": 0}, "mean_difference": -5.26, "mean_absolute_difference_as_percent_of_the_mean_size": 1.8, "mean_absolute_difference_in_changes_between_members_as_percent_of_their_mean_size": 5.1}, "LDA against r²SCAN+rVV10": {"on_each_member's_sign": {"agree": 10, "disagree": 0}, "on_each_pair's_order": {"agree": 45, "disagree": 0}, "mean_difference": 9.81, "mean_absolute_difference_as_percent_of_the_mean_size": 3.4, "mean_absolute_difference_in_changes_between_members_as_percent_of_their_mean_size": 10.4}, "HSE06 against r²SCAN+rVV10": {"on_each_member's_sign": {"agree": 10, "disagree": 0}, "on_each_pair's_order": {"agree": 45, "disagree": 0}, "mean_difference": -9.11, "mean_absolute_difference_as_percent_of_the_mean_size": 3.1, "mean_absolute_difference_in_changes_between_members_as_percent_of_their_mean_size": 4.7}}}, {"quantity": "the barrier to one step of the whole wall, in mJ/m²", "methods_and_checks": ["Plane-wave PAW DFT at 0 K in the DFT code. r²SCAN+rVV10, r²SCAN and PBEsol each have their own structures, and the LDA and HSE06 are single points on the first's, scaled to their own lattices. These barriers are for a periodic cell, and none has been checked against a measurement. In AlN eight defects' effects on one changed by 100% of their mean size, on average, in a cell of twice the area."], "members": [{"member": "−4%", "r²SCAN+rVV10": 461.1, "r²SCAN": 458.1, "PBEsol": 428.5, "LDA": 453.0, "HSE06": 455.5}, {"member": "−3%", "r²SCAN+rVV10": 415.4, "r²SCAN": 413.3, "PBEsol": 384.7, "LDA": 406.6, "HSE06": 410.4}, {"member": "−2%", "r²SCAN+rVV10": 374.8, "r²SCAN": 373.5, "PBEsol": 345.5, "LDA": 365.0, "HSE06": 370.2}, {"member": "−1%", "r²SCAN+rVV10": 338.4, "r²SCAN": 337.9, "PBEsol": 310.3, "LDA": 327.6, "HSE06": 334.2}, {"member": "0%", "r²SCAN+rVV10": 305.3, "r²SCAN": 305.6, "PBEsol": 278.5, "LDA": 293.7, "HSE06": 301.6}, {"member": "+1%", "r²SCAN+rVV10": 275.4, "r²SCAN": 276.3, "PBEsol": 249.2, "LDA": 262.7, "HSE06": 272.0}, {"member": "+2%", "r²SCAN+rVV10": 247.6, "r²SCAN": 249.4, "PBEsol": 222.3, "LDA": 233.6, "HSE06": 244.5}, {"member": "+3%", "r²SCAN+rVV10": 221.6, "r²SCAN": 224.0, "PBEsol": 196.6, "LDA": 206.3, "HSE06": 218.8}, {"member": "+4%", "r²SCAN+rVV10": 196.5, "r²SCAN": 199.7, "PBEsol": 171.8, "LDA": 179.1, "HSE06": 193.8}, {"member": "+5%", "r²SCAN+rVV10": 171.4, "r²SCAN": 175.6, "PBEsol": 146.4, "LDA": 151.9, "HSE06": 168.7}], "agreement": {"margin": 2.0, "all methods": {"on_each_member's_sign": {"agree": 10, "disagree": 0}, "on_each_pair's_order": {"agree": 45, "disagree": 0}}, "r²SCAN against r²SCAN+rVV10": {"on_each_member's_sign": {"agree": 10, "disagree": 0}, "on_each_pair's_order": {"agree": 45, "disagree": 0}, "mean_difference": 0.59, "mean_absolute_difference_as_percent_of_the_mean_size": 0.7, "mean_absolute_difference_in_changes_between_members_as_percent_of_their_mean_size": 2.5}, "PBEsol against r²SCAN+rVV10": {"on_each_member's_sign": {"agree": 10, "disagree": 0}, "on_each_pair's_order": {"agree": 45, "disagree": 0}, "mean_difference": -27.4, "mean_absolute_difference_as_percent_of_the_mean_size": 9.1, "mean_absolute_difference_in_changes_between_members_as_percent_of_their_mean_size": 2.7}, "LDA against r²SCAN+rVV10": {"on_each_member's_sign": {"agree": 10, "disagree": 0}, "on_each_pair's_order": {"agree": 45, "disagree": 0}, "mean_difference": -12.8, "mean_absolute_difference_as_percent_of_the_mean_size": 4.3, "mean_absolute_difference_in_changes_between_members_as_percent_of_their_mean_size": 3.9}, "HSE06 against r²SCAN+rVV10": {"on_each_member's_sign": {"agree": 10, "disagree": 0}, "on_each_pair's_order": {"agree": 45, "disagree": 0}, "mean_difference": -3.78, "mean_absolute_difference_as_percent_of_the_mean_size": 1.3, "mean_absolute_difference_in_changes_between_members_as_percent_of_their_mean_size": 1.1}}}]}